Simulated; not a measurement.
{"series": "Adsorption of the compounds MMe3 on hydroxylated anatase TiO₂(001), with 4.7 terminal OH per nm²", "what_changes": "the central atom M", "about": "These values are gathered from the members' own records, and the series may have further members that aren't given here. A pair of members is compared in the methods that have both. The methods disagree on it if two put it in opposite orders, each by more than any stated margin, and it's otherwise too close to tell if one is within that margin. Signs are counted likewise. A percentage is null where the mean size is within the margin. Agreement between methods doesn't show that they're right.", "quantities": [{"quantity": "adsorption energy, in eV", "methods_and_checks": ["Plane-wave PAW DFT, with one adsorbate in a periodic slab's cell. A learned potential proposed the poses, r²SCAN+rVV10 relaxed the best, and the other functionals took its lowest structure, which they relaxed again on metals and left as it was elsewhere, so another form may be lower in them. Each value is for the lowest structure found in which the adsorbate stays whole, counted from the clean slab and the free adsorbate, and is negative for binding. A member that reacted in every start, or in effect in its lowest structure, is missing. Reactions weren't searched for and no barrier was calculated, so a member with no remark on a lower product may be only metastable too. Members can also differ in their cell, as each one's coverage shows, and unlike surfaces in their slab's thickness and in how fully they're ended."], "members": [{"member": "BMe3", "note": "0.8 per nm²; B bonded to the surface's O at 1.71 Å; its class is unchecked against measurements", "r²SCAN+rVV10": -0.51, "rev-vdW-DF2": -0.42, "RPBE-D3": -0.43, "HSE06-D3": -0.58, "ωB97M-V": -0.51}, {"member": "AlMe3", "note": "0.8 per nm²; Al bonded to the surface's O at 1.93 Å; counted from the monomer, though its vapour can be largely dimers; the search also met a lower product of a reaction, at -2.45 eV in r²SCAN+rVV10; that product may have a partly filled band, so its energy may depend more than usual on the coverage; its class is unchecked against measurements; its own record has a doubt", "r²SCAN+rVV10": -1.37, "rev-vdW-DF2": -1.16, "RPBE-D3": -1.17, "HSE06-D3": -1.46, "ωB97M-V": -1.34}, {"member": "GaMe3", "note": "0.8 per nm²; Ga bonded to the surface's O at 2.13 Å; its class is unchecked against measurements", "r²SCAN+rVV10": -0.94, "rev-vdW-DF2": -0.73, "RPBE-D3": -0.77, "HSE06-D3": -1.01, "ωB97M-V": -0.91}, {"member": "InMe3", "note": "0.8 per nm²; In bonded to the surface's O at 2.35 Å; its class is unchecked against measurements", "r²SCAN+rVV10": -0.98, "rev-vdW-DF2": -0.77, "RPBE-D3": -0.8, "HSE06-D3": -1.06, "ωB97M-V": -0.97}], "agreement": {"margin": 0.05, "all methods": {"on_each_member's_sign": {"agree": 4, "disagree": 0}, "on_each_pair's_order": {"agree": 5, "disagree": 0, "too_close_to_tell": 1}}, "rev-vdW-DF2 against r²SCAN+rVV10": {"on_each_member's_sign": {"agree": 4, "disagree": 0}, "on_each_pair's_order": {"agree": 5, "disagree": 0, "too_close_to_tell": 1}, "mean_difference": 0.18, "mean_absolute_difference_as_percent_of_the_mean_size": 18.9, "mean_absolute_difference_in_changes_between_members_as_percent_of_their_mean_size": 13.7}, "RPBE-D3 against r²SCAN+rVV10": {"on_each_member's_sign": {"agree": 4, "disagree": 0}, "on_each_pair's_order": {"agree": 5, "disagree": 0, "too_close_to_tell": 1}, "mean_difference": 0.158, "mean_absolute_difference_as_percent_of_the_mean_size": 16.6, "mean_absolute_difference_in_changes_between_members_as_percent_of_their_mean_size": 14.1}, "HSE06-D3 against r²SCAN+rVV10": {"on_each_member's_sign": {"agree": 4, "disagree": 0}, "on_each_pair's_order": {"agree": 5, "disagree": 0, "too_close_to_tell": 1}, "mean_difference": -0.0775, "mean_absolute_difference_as_percent_of_the_mean_size": 8.2, "mean_absolute_difference_in_changes_between_members_as_percent_of_their_mean_size": 2.7}, "ωB97M-V against r²SCAN+rVV10": {"on_each_member's_sign": {"agree": 4, "disagree": 0}, "on_each_pair's_order": {"agree": 5, "disagree": 0, "too_close_to_tell": 1}, "mean_difference": 0.0175, "mean_absolute_difference_as_percent_of_the_mean_size": 1.8, "mean_absolute_difference_in_changes_between_members_as_percent_of_their_mean_size": 4.2}}}]}